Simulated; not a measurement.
{"material": "I4/mmm VNi₃(001) on Pnnm RuSb₂(101)", "family": "metals on semiconductors and insulators", "design": {"substrate": "RuSb2", "film": "VNi3", "fit": 1}, "method": "One abrupt interface between two stoichiometric slabs in vacuum, at 0 K, with the film strained to the substrate. Each crystal was relaxed beforehand in r²SCAN+rVV10 in VASP. The learned potential PET-MAD ranked its faces and endings, and with D3 chose the arrangement, and but for a ferromagnet set the film's thinning and inner displacements and each slab's far face, which DFT holds as they are. r²SCAN+rVV10 in our DFT code (PAW, 480 eV, dipole correction) relaxed up to 6 Å on each side of the interface, and the same atoms of each slab alone, for up to three pairs of endings. The values are those of the pair with the highest work of separation less what its two cuts cost in the potential. Band edges are those of the unstrained bulk crystals in HSE06, plus any spin–orbit shift from r²SCAN in VASP, lined up by the atoms' potentials in each slab's middle, and followed to the interface along any field there.", "check_against_measurements": {"summary": "The barriers were compared with published measurements on 249 pairs, whatever face was measured and with a pair's two barriers related by its measured gap, and were 0.45 eV off for electrons and 0.53 for holes (root mean square), with the largest misses on wide gaps. Their differences between two substrates under one metal beat predicting none, though for electrons only narrowly without the gaps of over 5 eV, but those between two metals on one substrate didn't: they were 0.44 eV off against 0.38, though 70% of those measured at 0.2 eV or more had the right sign. The works were compared with those of 62 pairs, mostly from liquid drops on ceramics or glass and then raised by 28% (the median by which the solid metals' calculated surface energies exceed their liquids' measured surface tensions), and were 0.76 J/m² too high on average, most of all on nitrides, SiC and diamond, and their differences were worse than predicting none (1.04 against 0.54 J/m²). The dipole is unchecked. Where two metals' barriers were calculated to differ by 0.65 eV or more, the measured difference was typically a third of that, so a ranking of metals is the calculation's, and may not hold in real contacts. The 25 electron barriers that were calculated at 0.6 eV or less, with 1.5 eV or more for holes, were 0.5 eV too low on average. About a fifth of the library was added after this comparison: most of its magnets, ordered alloys and semimetals, every crystal of over 24 atoms, and those with Pr, Nd or a noble gas. Eleven electron barriers with those metals, seven of them Cr's, were then 0.77 eV off, or 0.43 without Cr on BN, which was 2.2 eV too low. Three more were stopped unfinished.", "properties": {"electron barrier": {"bar": "missed, with an error in a change of substrate of 0.63 eV, against a bar of 0.40 and 1.31 for predicting no change", "least_change_taken_as_resolved": "0.65 eV"}, "hole barrier": {"bar": "missed, with an error in a change of substrate of 0.80 eV, against a bar of 0.40 and 1.71 for predicting no change", "least_change_taken_as_resolved": "0.8 eV"}}, "failed": {"a barrier's change between two metals on one substrate": "an error of 0.44 eV, against a bar of 0.40 and 0.38 for predicting no change", "work of separation": "an error in a change of 1.04 J/m², against a bar of 0.45 and 0.54 for predicting no change"}}, "known_limit": "Against measurements of liquid metals on crystals with a gap, this method's works of separation did worse than predicting no change. They are those of ideal, clean faces, and can be many times the measured ones, above all on diamond, SiC and nitrides. Where a line on other endings gives only their values, their warnings weren't printed. Such an ending may have a field, charge in its bands, next to no gap or rearranged atoms, as about half of those in a test of junctions did.", "warnings": ["Nothing tests whether the two crystals would react, or whether this interface could be grown. Other faces, endings or oxygen contents can give very different values."], "caution": "Some of these results are doubtful; see the notes after them.", "substrate": {"formula": "RuSb2", "space_group": "Pnnm", "lattice_lengths_A": [5.96, 6.696, 3.201], "face": "(101)", "cells_in_the_ending": 1, "outer_planes_before_relaxing": "Sb₂, Ru₂ at 0.5 Å, Sb₂ at 1.0 Å, Sb₂ at 2.8 Å", "hse06_gap_eV": 0.52, "spin_orbit_coupling_included": true, "bare_ionisation_energy_eV": 4.88, "bare_electron_affinity_eV": 4.36}, "film": {"formula": "VNi3", "space_group": "I4/mmm", "lattice_lengths_A": [3.484, 3.484, 7.109], "face": "(001)", "cells_in_the_ending": 1, "outer_planes_before_relaxing": "Ni₂, VNi at 1.8 Å", "bare_work_function_eV": 4.65}, "fit": "4 cells of VNi₃(001) on 1 of RuSb₂(101), with [010] along [010], in 45.3 Å² and 112 atoms; the film is strained by −2.9% and −3.9% in the plane and +3.2% along its normal", "values": {"electron_barrier_eV": 0.13, "hole_barrier_eV": 0.39, "work_of_separation_J_per_m2": 3.45, "shortest_distance_across_A": 2.42, "interface_dipole_eV": 0.16}, "standard_errors": {"work_of_separation_J_per_m2": 0.03, "electron_barrier_eV": 0.16, "hole_barrier_eV": 0.16, "interface_dipole_eV": 0.09, "shortest_distance_across_A": 0.01}, "definitions": {"electron_barrier_eV": "The substrate's conduction edge less the Fermi level.", "hole_barrier_eV": "The Fermi level less the substrate's valence edge.", "work_of_separation_J_per_m2": "The energy to part the interface into two relaxed slabs, with the film still strained.", "shortest_distance_across_A": "The shortest distance between an atom of the substrate and one of the film.", "interface_dipole_eV": "How far joining raises the film's levels against the substrate's, from where a common vacuum level puts them.", "standard_errors": "Rough allowances for tied endings, a field in a slab or charge in r²SCAN's bands. They aren't statistical, and leave out the method's own error."}, "search": ["the learned potential PET-MAD, with D3's dispersion, relaxed 32 placings of 2 pairs of endings, and has a work of separation of 3.26 J/m² for this one", "RuSb₂ ends, before relaxing and in one cell of its face, in Sb₂, Ru₂ at 0.5 Å, Sb₂ at 1.0 Å, Sb₂ at 2.8 Å", "VNi₃ ends, before relaxing and in one cell of its face, in Ni₂, VNi at 1.8 Å"], "other_endings": ["in the same DFT with VNi₃ ending in VNi, Ni₂ at 1.8 Å, which ranks 0.07 J/m² behind: electron barrier 0.45 eV, hole barrier 0.07 eV, dipole −0.02 eV and work of separation 3.39 J/m²", "another pair of endings ties with the first, in this ranking or in the potential's alone, so its values could have come first"], "bonding": "shortest distance across 2.42 Å (Ni–Sb, the film's atom first); contacts within 1.17 times their covalent radii and 0.7 Å of both atoms' shortest: Ni–Sb 17.7 per nm² at 2.42–2.88 Å, Ni–Ru 17.7 per nm² at 2.70–2.78 Å", "structure": {"cell_A": [[6.696, 0.0, 0.0], [0.0, 6.765, 0.0], [0.0, 0.0, 50.4]], "symbols": "Sb Sb Ru Ru Sb Sb Sb Sb Ru Ru Sb Sb Sb Sb Ru Ru Sb Sb Sb Sb Ru Ru Sb Sb Sb Sb Ru Ru Sb Sb Sb Sb Ru Ru Sb Sb Sb Sb Ru Ru Sb Sb Sb Sb Ru Ru Sb Sb V Ni Ni Ni V Ni Ni Ni V Ni Ni Ni V Ni Ni Ni V Ni Ni Ni V Ni Ni Ni V Ni Ni Ni V Ni Ni Ni V Ni Ni Ni V Ni Ni Ni V Ni Ni Ni V Ni Ni Ni V Ni Ni Ni V Ni Ni Ni V Ni Ni Ni V Ni Ni Ni", "substrate_atoms": 48, "positions_from_the_learned_potential_A": [[2.38, 2.92, 7.63], [0.98, 6.3, 7.63], [0.08, 3.94, 8.19], [3.27, 0.56, 8.19], [4.32, 4.94, 8.4], [5.73, 1.55, 8.4], [2.39, 1.38, 10.43], [0.96, 4.75, 10.42], [6.68, 2.31, 10.92], [3.36, 5.7, 10.92], [4.3, 3.31, 11.38], [5.75, 6.68, 11.38], [2.4, 6.62, 13.2], [0.95, 3.24, 13.2], [0.0, 0.81, 13.71], [3.35, 4.19, 13.71], [4.3, 1.76, 14.22], [5.75, 5.15, 14.22], [2.4, 5.1, 16.02], [0.95, 1.72, 16.02], [0.0, 6.06, 16.53], [3.35, 2.68, 16.53], [4.3, 0.25, 17.04], [5.75, 3.63, 17.04], [2.4, 3.59, 18.84], [0.95, 0.21, 18.84], [0.0, 4.54, 19.35], [3.35, 1.16, 19.35], [4.3, 5.5, 19.86], [5.75, 2.12, 19.86], [2.4, 2.07, 21.66], [0.95, 5.46, 21.66], [0.0, 3.03, 22.17], [3.35, 6.41, 22.17], [4.3, 3.99, 22.68], [5.75, 0.6, 22.68], [2.4, 0.54, 24.48], [0.95, 3.92, 24.48], [0.02, 1.52, 24.98], [3.33, 4.9, 24.98], [4.28, 2.49, 25.44], [5.78, 5.86, 25.44], [2.33, 5.61, 27.41], [1.03, 2.22, 27.41], [6.66, 6.66, 27.85], [3.38, 3.28, 27.85], [4.23, 0.8, 27.99], [5.82, 4.18, 27.99], [3.35, 3.42, 42.77], [5.02, 1.72, 42.7], [5.02, 3.41, 40.93], [3.35, 1.72, 40.93], [5.02, 1.72, 39.09], [3.35, 3.42, 39.1], [3.35, 1.72, 37.27], [5.02, 3.41, 37.27], [3.35, 3.41, 35.44], [5.02, 1.72, 35.44], [5.02, 3.41, 33.62], [3.34, 1.72, 33.61], [5.03, 1.71, 31.82], [3.32, 3.42, 31.81], [3.34, 1.76, 30.07], [4.97, 3.41, 30.11], [6.69, 3.42, 42.77], [1.67, 1.72, 42.7], [1.67, 3.41, 40.93], [6.69, 1.72, 40.93], [1.67, 1.72, 39.09], [6.69, 3.42, 39.1], [6.69, 1.72, 37.27], [1.67, 3.41, 37.27], [6.69, 3.41, 35.44], [1.67, 1.72, 35.44], [1.67, 3.41, 33.62], [0.0, 1.73, 33.62], [1.64, 1.72, 31.77], [0.01, 3.41, 31.74], [0.01, 1.72, 29.93], [1.68, 3.42, 29.95], [3.35, 0.03, 42.77], [5.02, 5.11, 42.7], [5.02, 0.03, 40.93], [3.35, 5.11, 40.93], [5.02, 5.11, 39.09], [3.35, 0.03, 39.1], [3.35, 5.11, 37.27], [5.02, 0.03, 37.27], [3.35, 0.03, 35.44], [5.02, 5.11, 35.44], [5.02, 0.03, 33.62], [3.34, 5.11, 33.62], [5.01, 5.09, 31.82], [3.33, 0.03, 31.74], [3.34, 5.11, 29.93], [5.07, 0.03, 30.12], [6.69, 0.03, 42.77], [1.67, 5.11, 42.7], [1.67, 0.03, 40.93], [6.69, 5.11, 40.93], [1.67, 5.11, 39.09], [6.69, 0.03, 39.1], [6.69, 5.11, 37.27], [1.67, 0.03, 37.27], [6.69, 0.03, 35.44], [1.67, 5.11, 35.44], [1.68, 0.03, 33.62], [0.0, 5.1, 33.61], [1.7, 5.11, 31.77], [0.03, 0.04, 31.81], [0.0, 5.14, 30.07], [1.67, 0.03, 29.95]], "relaxed_positions_A": [[2.38, 2.92, 7.63], [0.98, 6.3, 7.63], [0.08, 3.94, 8.19], [3.27, 0.56, 8.19], [4.32, 4.94, 8.4], [5.73, 1.55, 8.4], [2.39, 1.38, 10.43], [0.96, 4.75, 10.42], [6.68, 2.31, 10.92], [3.36, 5.7, 10.92], [4.3, 3.31, 11.38], [5.75, 6.68, 11.38], [2.4, 6.62, 13.2], [0.95, 3.24, 13.2], [0.0, 0.81, 13.71], [3.35, 4.19, 13.71], [4.3, 1.76, 14.22], [5.75, 5.15, 14.22], [2.4, 5.1, 16.02], [0.95, 1.72, 16.02], [0.0, 6.06, 16.53], [3.35, 2.68, 16.53], [4.3, 0.25, 17.04], [5.75, 3.63, 17.04], [2.4, 3.59, 18.84], [0.95, 0.21, 18.84], [0.0, 4.54, 19.35], [3.35, 1.16, 19.35], [4.3, 5.5, 19.86], [5.75, 2.12, 19.86], [2.4, 2.07, 21.66], [0.95, 5.46, 21.66], [0.0, 3.03, 22.17], [3.35, 6.41, 22.17], [4.3, 3.99, 22.68], [5.75, 0.6, 22.68], [2.4, 0.52, 24.48], [0.95, 3.9, 24.48], [0.02, 1.5, 24.98], [3.33, 4.88, 24.98], [4.29, 2.48, 25.44], [5.76, 5.86, 25.44], [2.32, 5.63, 27.43], [1.03, 2.25, 27.43], [6.66, 6.69, 27.86], [3.38, 3.31, 27.86], [4.23, 0.83, 27.99], [5.82, 4.21, 27.99], [3.35, 3.43, 42.84], [5.02, 1.74, 42.77], [5.02, 3.43, 41.0], [3.35, 1.74, 41.0], [5.02, 1.74, 39.16], [3.35, 3.43, 39.17], [3.35, 1.74, 37.34], [5.02, 3.43, 37.34], [3.35, 3.43, 35.51], [5.02, 1.74, 35.51], [5.02, 3.43, 33.67], [3.34, 1.73, 33.66], [5.03, 1.73, 31.86], [3.32, 3.44, 31.83], [3.33, 1.77, 30.08], [4.96, 3.43, 30.12], [6.7, 3.43, 42.84], [1.67, 1.74, 42.77], [1.67, 3.43, 41.0], [6.7, 1.74, 41.0], [1.67, 1.74, 39.16], [6.7, 3.43, 39.17], [6.7, 1.74, 37.34], [1.67, 3.43, 37.34], [6.7, 3.43, 35.51], [1.67, 1.74, 35.51], [1.67, 3.43, 33.67], [0.0, 1.74, 33.67], [1.66, 1.73, 31.81], [0.01, 3.42, 31.77], [0.01, 1.75, 29.97], [1.69, 3.43, 29.97], [3.35, 0.05, 42.84], [5.02, 5.12, 42.77], [5.02, 0.04, 41.0], [3.35, 5.12, 41.0], [5.02, 5.12, 39.16], [3.35, 0.05, 39.17], [3.35, 5.12, 37.34], [5.02, 0.04, 37.34], [3.35, 0.04, 35.51], [5.02, 5.12, 35.51], [5.02, 0.04, 33.67], [3.34, 5.12, 33.67], [5.02, 5.11, 31.86], [3.33, 0.03, 31.77], [3.34, 5.13, 29.97], [5.08, 0.04, 30.12], [6.7, 0.05, 42.84], [1.67, 5.12, 42.77], [1.67, 0.04, 41.0], [6.7, 5.12, 41.0], [1.67, 5.12, 39.16], [6.7, 0.05, 39.17], [6.7, 5.12, 37.34], [1.67, 0.04, 37.34], [6.7, 0.04, 35.51], [1.67, 5.12, 35.51], [1.68, 0.04, 33.67], [0.0, 5.12, 33.66], [1.69, 5.12, 31.81], [0.03, 0.06, 31.83], [0.01, 5.15, 30.08], [1.66, 0.05, 29.97]], "largest_force_eV_per_A": 0.007}, "notes_on_the_results": {"warnings": ["The slab of RuSb₂ carries a field, by which its levels are put 0.22 eV lower at the interface than in its middle. The values are less sure for that.", "Alone, the slab of RuSb₂ has states deep in its gap, as a face that isn't fully reconstructed does. Its bare levels, the dipole and the work may therefore be far from a real surface's."]}, "run_times": ["structure search with the learned potential PET-MAD and D3 (112 atoms): 234 s on 16 vCPUs (AMD EPYC).", "r²SCAN+rVV10 potentials and edges of a bulk crystal in our DFT code (6 atoms): 5 s on 16 vCPUs (AMD EPYC).", "HSE06 band edges of a bulk crystal in our DFT code (6 atoms): 38 s on 16 vCPUs (Intel Xeon).", "r²SCAN+rVV10 relaxation of a slab in our DFT code, 5 runs (48 to 112 atoms): 72 to 1,094 s each on 16 vCPUs (AMD EPYC, Intel Xeon).", "r²SCAN+rVV10 single point of a slab in our DFT code, 2 runs (112 atoms): 549 to 674 s each on 60 vCPUs (AMD EPYC).", "r²SCAN+rVV10 single point of a slab in our DFT code, 3 runs (48 to 64 atoms): 45 to 77 s each on 16 vCPUs (AMD EPYC)."]}